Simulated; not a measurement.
{"material": "F-43m ZnTe(110) on I4₁/amd TiO₂(101)", "family": "junctions of semiconductors and insulators", "design": {"substrate": "TiO2 I4_1/amd", "film": "ZnTe", "fit": 1}, "method": "One abrupt interface between two stoichiometric slabs in vacuum, at 0 K, with the film strained to the substrate. Indices are on the axes of each space group's standard setting. Each crystal was relaxed beforehand in r²SCAN+rVV10 in VASP. The learned potential PET-MAD ranked its faces and endings, and with D3 chose the arrangement, and but for magnetic metals and some other magnets set the film's thinning and inner displacements and each slab's far face, which DFT holds as they are. r²SCAN+rVV10 in our DFT code (PAW, 480 eV, dipole correction) relaxed up to 6 Å on each side of the interface, and the same atoms of each slab alone, for up to three pairs of endings. The values are those of the pair with the highest work of separation less the cost of its two cuts, which is the potential's less what the bare slabs gain in DFT. Band edges are those of the unstrained bulk crystals in HSE06, plus any spin–orbit shift from r²SCAN in VASP, lined up by the atoms' potentials in each slab's middle, and followed to the interface along any field there.", "check_against_measurements": {"summary": "The valence offsets were compared with published measurements on 103 pairs, whatever face was measured, and the conduction offsets on 40, many of them derived from measured gaps. They were 0.91 and 0.93 eV off (root mean square). Half of the valence offsets were within 0.38 eV, but 19 missed by over 1 eV, and the worst by 3.9 eV. Sorted afterwards, those with a face that is said to be made neutral by a partly filled plane, or with a warning of a field, did no better than predicting no change, and those with a gap of over 6 eV were about 1.2 eV off. The work and the dipole are unchecked. About a fifth of the library was added after this comparison: most of its magnets, ordered alloys and semimetals, every crystal of over 24 atoms, and those with Pr, Nd or a noble gas.", "properties": {"valence offset": {"bar": "missed, with a mean error in a change of 0.92 eV, against a bar of 0.35 and 1.76 for predicting no change", "least_change_taken_as_resolved": "0.95 eV"}, "conduction offset": {"bar": "missed, with a mean error in a change of 0.70 eV, against a bar of 0.35 and 1.42 for predicting no change", "least_change_taken_as_resolved": "0.95 eV"}}}, "known_limit": "Our DFT code often warns that a k-mesh, which is shifted off Γ, lacks the crystal's symmetry. For 107 bulk crystals with that warning, the HSE06 gaps were within 0.1 eV of VASP's. Its effect on the slabs is untested.", "warnings": ["Nothing tests how far the two crystals would react in time, or whether this interface could be grown. Other faces, endings or oxygen contents can give very different values."], "substrate": {"formula": "TiO2", "space_group": "I4_1/amd", "lattice_lengths_A": [3.785, 3.785, 9.516], "face": "(101)", "cells_in_the_ending": 1, "outer_planes_before_relaxing": "O, TiO at 0.8 Å, TiO at 1.5 Å, O at 2.3 Å", "on_the_relaxed_bare_face": "each element's outermost atom lies at a depth of 0.0 Å for O and 0.8 Å for Ti", "hse06_gap_eV": 3.59, "r2scan_rvv10_gap_without_spin_orbit_coupling_eV": 2.48, "spin_orbit_coupling_included": false, "bare_ionisation_energy_eV": 8.53, "bare_electron_affinity_eV": 4.94}, "film": {"formula": "ZnTe", "space_group": "F-43m", "lattice_lengths_A": [6.085, 6.085, 6.085], "face": "(110)", "cells_in_the_ending": 1, "outer_planes_before_relaxing": "ZnTe, ZnTe at 2.2 Å", "on_the_relaxed_bare_face": "each element's outermost atom lies at a depth of 0.0 Å for Te and 0.7 Å for Zn", "note": "The lattice lengths are the unstrained crystal's, and the bare levels the strained film's.", "hse06_gap_eV": 2.03, "r2scan_rvv10_gap_without_spin_orbit_coupling_eV": 1.83, "spin_orbit_coupling_included": true, "bare_ionisation_energy_eV": 5.36, "bare_electron_affinity_eV": 3.33}, "fit": "3 cells of ZnTe(110) on 4 of TiO₂(101), with [1-1-2] along [010], in 77.5 Å² and 198 atoms; the film is strained by +1.6% and −2.8% in the plane and +0.4% along its normal", "values": {"valence_offset_eV": 2.89, "conduction_offset_eV": 1.33, "work_of_separation_J_per_m2": 0.23, "shortest_distance_across_A": 2.84, "interface_dipole_eV": -0.28, "alignment": "staggered (type II), with the lower conduction edge in TiO₂ and the higher valence edge in ZnTe"}, "standard_errors": {}, "definitions": {"valence_offset_eV": "The film's valence edge less the substrate's.", "conduction_offset_eV": "The film's conduction edge less the substrate's.", "work_of_separation_J_per_m2": "The energy to part the interface into two relaxed slabs, with the film still strained.", "shortest_distance_across_A": "The shortest distance between an atom of the substrate and one of the film.", "interface_dipole_eV": "How far joining raises the film's levels against the substrate's, from where a common vacuum level puts them."}, "search": ["the learned potential PET-MAD, with D3's dispersion, relaxed 32 placings, and has a work of separation of 0.26 J/m² for this one", "TiO₂ ends, before relaxing and in one cell of its face, in O, TiO at 0.8 Å, TiO at 1.5 Å, O at 2.3 Å", "ZnTe ends, before relaxing and in one cell of its face, in ZnTe, ZnTe at 2.2 Å"], "other_endings": [], "bonding": "shortest distance across 2.84 Å (Zn–O, the film's atom first); contacts within 1.17 times their covalent radii and 0.7 Å of both atoms' shortest: Te–Ti 1.3 per nm² at 3.27 Å", "structure": {"cell_A": [[-7.571, 0.0, 0.0], [0.0, -10.242, 0.0], [0.0, 0.0, 53.76]], "symbols": "O Ti O O Ti O O Ti O O Ti O O Ti O O Ti O O Ti O O Ti O O Ti O O Ti O O Ti O O Ti O O Ti O O Ti O O Ti O O Ti O O Ti O O Ti O O Ti O O Ti O O Ti O O Ti O O Ti O O Ti O O Ti O O Ti O O Ti O O Ti O O Ti O O Ti O O Ti O O Ti O O Ti O O Ti O O Ti O O Ti O O Ti O O Ti O O Ti O O Ti O O Ti O O Ti O O Ti O O Ti O O Ti O O Ti O O Ti O O Ti O Zn Te Zn Te Zn Te Zn Te Zn Te Zn Te Zn Te Zn Te Zn Te Zn Te Zn Te Zn Te Zn Te Zn Te Zn Te Zn Te Zn Te Zn Te Zn Te Zn Te Zn Te Zn Te Zn Te Zn Te Zn Te Zn Te Zn Te", "substrate_atoms": 144, "positions_from_the_learned_potential_A": [[-5.68, -4.17, 7.05], [-5.68, -2.56, 7.9], [-3.79, -2.06, 7.68], [-5.68, -0.61, 8.45], [-3.79, -0.23, 8.47], [-5.68, -3.5, 9.41], [-3.79, -0.62, 10.51], [-5.67, -3.98, 11.31], [-3.79, -3.58, 11.43], [-5.68, -2.1, 11.99], [-3.79, -1.74, 12.13], [-5.68, -5.01, 12.87], [-3.79, -2.07, 14.04], [-3.79, -0.22, 14.77], [-3.79, -4.98, 14.92], [-5.68, -3.5, 15.51], [-3.79, -3.13, 15.65], [-3.79, -1.29, 16.39], [-3.79, -3.47, 17.56], [-3.79, -1.62, 18.29], [-5.68, -1.26, 18.44], [-5.68, -4.9, 19.02], [-3.79, -4.53, 19.17], [-3.79, -2.69, 19.9], [-3.79, -4.87, 21.07], [-3.79, -3.02, 21.81], [-5.68, -2.67, 21.96], [-3.79, -1.18, 22.49], [-5.67, -0.78, 22.64], [-3.76, -4.15, 23.44], [-5.62, -1.25, 24.59], [-3.77, -4.53, 25.48], [-5.65, -4.09, 25.44], [-3.77, -2.68, 26.3], [-5.67, -2.22, 26.09], [-5.84, -0.53, 26.98], [-1.9, -4.17, 7.05], [-1.9, -2.56, 7.9], [-0.0, -2.06, 7.68], [-1.9, -0.61, 8.45], [-0.01, -0.23, 8.47], [-1.89, -3.5, 9.41], [-0.0, -0.62, 10.51], [-1.89, -3.98, 11.31], [-7.57, -3.58, 11.43], [-1.89, -2.1, 11.99], [-0.0, -1.74, 12.13], [-1.89, -5.01, 12.87], [-0.0, -2.07, 14.04], [-0.0, -0.22, 14.77], [-0.0, -4.98, 14.92], [-1.89, -3.5, 15.51], [-0.0, -3.13, 15.65], [-0.0, -1.29, 16.39], [-0.0, -3.47, 17.56], [-0.0, -1.62, 18.29], [-1.89, -1.26, 18.44], [-1.89, -4.9, 19.02], [-0.0, -4.53, 19.17], [-0.0, -2.69, 19.9], [-0.0, -4.87, 21.07], [-0.0, -3.02, 21.81], [-1.89, -2.66, 21.93], [-7.56, -1.19, 22.55], [-1.89, -0.79, 22.61], [-0.0, -4.14, 23.41], [-1.97, -1.26, 24.49], [-7.55, -4.49, 25.37], [-1.9, -4.16, 25.49], [-0.01, -2.68, 26.16], [-1.9, -2.18, 26.0], [-1.76, -0.59, 26.85], [-3.79, -9.29, 7.05], [-3.79, -7.68, 7.9], [-1.89, -7.18, 7.68], [-3.79, -5.73, 8.45], [-1.9, -5.35, 8.47], [-3.79, -8.62, 9.41], [-1.89, -5.74, 10.51], [-3.78, -9.1, 11.31], [-1.89, -8.7, 11.43], [-3.79, -7.22, 11.99], [-1.89, -6.86, 12.13], [-3.79, -10.13, 12.87], [-1.89, -7.19, 14.04], [-1.89, -5.34, 14.77], [-1.89, -10.1, 14.92], [-3.79, -8.62, 15.51], [-1.89, -8.26, 15.65], [-1.89, -6.41, 16.39], [-1.89, -8.59, 17.56], [-1.89, -6.74, 18.29], [-3.79, -6.38, 18.44], [-3.79, -10.02, 19.02], [-1.89, -9.65, 19.17], [-1.89, -7.81, 19.9], [-1.89, -9.99, 21.07], [-1.89, -8.14, 21.81], [-3.79, -7.8, 21.95], [-1.9, -6.31, 22.51], [-3.78, -5.89, 22.63], [-1.9, -9.26, 23.43], [-3.81, -6.38, 24.55], [-1.89, -9.63, 25.42], [-3.8, -9.29, 25.54], [-1.89, -7.8, 26.21], [-3.79, -7.32, 26.06], [-3.8, -5.71, 26.92], [-0.0, -9.29, 7.05], [-0.0, -7.68, 7.9], [-5.68, -7.18, 7.68], [-0.0, -5.73, 8.45], [-5.69, -5.35, 8.47], [-0.0, -8.62, 9.41], [-5.68, -5.74, 10.51], [-7.57, -9.1, 11.31], [-5.68, -8.7, 11.43], [-0.0, -7.22, 11.99], [-5.68, -6.86, 12.13], [-0.0, -10.13, 12.87], [-5.68, -7.19, 14.04], [-5.68, -5.34, 14.77], [-5.68, -10.1, 14.92], [-0.0, -8.62, 15.51], [-5.68, -8.26, 15.65], [-5.68, -6.41, 16.39], [-5.68, -8.59, 17.56], [-5.68, -6.74, 18.29], [-0.0, -6.38, 18.44], [-0.0, -10.02, 19.02], [-5.68, -9.65, 19.17], [-5.68, -7.81, 19.9], [-5.68, -9.99, 21.07], [-5.68, -8.14, 21.81], [-0.0, -7.8, 21.94], [-5.68, -6.31, 22.51], [-7.57, -5.92, 22.6], [-5.67, -9.27, 23.45], [-0.02, -6.4, 24.49], [-5.7, -9.62, 25.44], [-7.57, -9.23, 25.44], [-5.69, -7.82, 26.27], [-0.01, -7.28, 26.04], [-7.45, -5.62, 26.8], [-3.26, -7.4, 45.97], [-1.0, -6.43, 46.71], [-7.46, -7.13, 44.44], [-4.93, -6.33, 44.33], [-1.12, -3.73, 42.18], [-1.13, -6.35, 42.22], [-7.44, -7.14, 40.05], [-4.93, -6.34, 40.05], [-3.66, -7.14, 37.89], [-1.14, -6.34, 37.89], [-7.44, -7.14, 35.73], [-4.93, -6.34, 35.73], [-3.64, -7.17, 33.62], [-1.15, -6.34, 33.61], [-7.49, -7.26, 31.46], [-5.04, -6.27, 31.59], [-3.42, -7.35, 29.98], [-1.15, -6.49, 29.32], [-5.78, -0.57, 45.97], [-3.52, -9.84, 46.71], [-2.41, -0.3, 44.44], [-7.46, -9.74, 44.33], [-3.65, -7.15, 42.18], [-3.65, -9.76, 42.22], [-2.4, -0.31, 40.05], [-7.45, -9.75, 40.05], [-6.18, -0.31, 37.89], [-3.67, -9.75, 37.89], [-2.4, -0.31, 35.73], [-7.45, -9.75, 35.73], [-6.19, -0.29, 33.5], [-3.64, -9.77, 33.55], [-2.35, -0.23, 31.33], [-7.36, -9.84, 31.24], [-5.9, -0.51, 29.05], [-3.55, -9.72, 29.15], [-0.74, -3.99, 45.97], [-6.05, -3.01, 46.71], [-4.93, -3.72, 44.44], [-2.41, -2.92, 44.33], [-6.17, -0.32, 42.18], [-6.18, -2.93, 42.22], [-4.92, -3.73, 40.05], [-2.41, -2.92, 40.05], [-1.13, -3.73, 37.89], [-6.19, -2.92, 37.89], [-4.92, -3.73, 35.73], [-2.41, -2.92, 35.73], [-1.12, -3.73, 33.58], [-6.18, -2.9, 33.57], [-4.88, -3.67, 31.39], [-2.39, -2.86, 31.44], [-0.75, -4.04, 29.82], [-6.05, -3.11, 29.13]], "relaxed_positions_A": [[-5.68, -4.17, 7.05], [-5.68, -2.56, 7.9], [-3.79, -2.06, 7.68], [-5.68, -0.61, 8.45], [-3.79, -0.23, 8.47], [-5.68, -3.5, 9.41], [-3.79, -0.62, 10.51], [-5.67, -3.98, 11.31], [-3.79, -3.58, 11.43], [-5.68, -2.1, 11.99], [-3.79, -1.74, 12.13], [-5.68, -5.01, 12.87], [-3.79, -2.07, 14.04], [-3.79, -0.22, 14.77], [-3.79, -4.98, 14.92], [-5.68, -3.5, 15.51], [-3.79, -3.13, 15.65], [-3.79, -1.29, 16.39], [-3.79, -3.47, 17.56], [-3.79, -1.62, 18.29], [-5.68, -1.26, 18.44], [-5.68, -4.9, 19.02], [-3.79, -4.53, 19.17], [-3.79, -2.69, 19.9], [-3.79, -4.87, 21.07], [-3.79, -3.02, 21.81], [-5.68, -2.67, 21.94], [-3.78, -1.18, 22.49], [-5.67, -0.78, 22.66], [-3.76, -4.13, 23.43], [-5.61, -1.24, 24.56], [-3.77, -4.5, 25.48], [-5.64, -4.08, 25.45], [-3.76, -2.67, 26.3], [-5.65, -2.17, 26.11], [-5.75, -0.52, 26.91], [-1.9, -4.17, 7.05], [-1.9, -2.56, 7.9], [-0.0, -2.06, 7.68], [-1.9, -0.61, 8.45], [-0.01, -0.23, 8.47], [-1.89, -3.5, 9.41], [-0.0, -0.62, 10.51], [-1.89, -3.98, 11.31], [-7.57, -3.58, 11.43], [-1.89, -2.1, 11.99], [0.0, -1.74, 12.13], [-1.89, -5.01, 12.87], [0.0, -2.07, 14.04], [0.0, -0.22, 14.77], [0.0, -4.98, 14.92], [-1.89, -3.5, 15.51], [0.0, -3.13, 15.65], [0.0, -1.29, 16.39], [0.0, -3.47, 17.56], [0.0, -1.62, 18.29], [-1.89, -1.26, 18.44], [-1.89, -4.9, 19.02], [0.0, -4.53, 19.17], [0.0, -2.69, 19.9], [0.0, -4.87, 21.07], [0.0, -3.02, 21.81], [-1.89, -2.66, 21.93], [-7.57, -1.19, 22.54], [-1.89, -0.78, 22.63], [0.0, -4.13, 23.41], [-1.95, -1.24, 24.51], [-7.54, -4.46, 25.39], [-1.89, -4.13, 25.5], [0.0, -2.65, 26.17], [-1.89, -2.16, 26.03], [-1.78, -0.55, 26.86], [-3.79, -9.29, 7.05], [-3.79, -7.68, 7.9], [-1.89, -7.18, 7.68], [-3.79, -5.73, 8.45], [-1.9, -5.35, 8.47], [-3.79, -8.62, 9.41], [-1.89, -5.74, 10.51], [-3.78, -9.1, 11.31], [-1.89, -8.7, 11.43], [-3.79, -7.22, 11.99], [-1.89, -6.86, 12.13], [-3.79, -10.13, 12.87], [-1.89, -7.19, 14.04], [-1.89, -5.34, 14.77], [-1.89, -10.1, 14.92], [-3.79, -8.62, 15.51], [-1.89, -8.26, 15.65], [-1.89, -6.41, 16.39], [-1.89, -8.59, 17.56], [-1.89, -6.74, 18.29], [-3.79, -6.38, 18.44], [-3.79, -10.02, 19.02], [-1.89, -9.65, 19.17], [-1.89, -7.81, 19.9], [-1.89, -9.99, 21.07], [-1.89, -8.14, 21.81], [-3.78, -7.79, 21.94], [-1.89, -6.31, 22.51], [-3.78, -5.89, 22.64], [-1.88, -9.25, 23.42], [-3.79, -6.36, 24.55], [-1.87, -9.6, 25.43], [-3.78, -9.25, 25.51], [-1.88, -7.78, 26.22], [-3.78, -7.3, 26.07], [-3.79, -5.68, 26.92], [-0.0, -9.29, 7.05], [-0.0, -7.68, 7.9], [-5.68, -7.18, 7.68], [-0.0, -5.73, 8.45], [-5.69, -5.35, 8.47], [-0.0, -8.62, 9.41], [-5.68, -5.74, 10.51], [-7.57, -9.1, 11.31], [-5.68, -8.7, 11.43], [0.0, -7.22, 11.99], [-5.68, -6.86, 12.13], [0.0, -10.13, 12.87], [-5.68, -7.19, 14.04], [-5.68, -5.34, 14.77], [-5.68, -10.1, 14.92], [0.0, -8.62, 15.51], [-5.68, -8.26, 15.65], [-5.68, -6.41, 16.39], [-5.68, -8.59, 17.56], [-5.68, -6.74, 18.29], [0.0, -6.38, 18.44], [0.0, -10.02, 19.02], [-5.68, -9.65, 19.17], [-5.68, -7.81, 19.9], [-5.68, -9.99, 21.07], [-5.68, -8.14, 21.81], [0.0, -7.78, 21.92], [-5.67, -6.3, 22.52], [-7.57, -5.92, 22.63], [-5.67, -9.25, 23.43], [-0.0, -6.38, 24.51], [-5.68, -9.61, 25.45], [-7.56, -9.21, 25.45], [-5.67, -7.8, 26.27], [0.02, -7.26, 26.07], [-7.46, -5.6, 26.83], [-3.3, -7.41, 46.13], [-1.04, -6.43, 46.88], [-7.49, -7.14, 44.6], [-4.97, -6.34, 44.49], [-1.16, -3.74, 42.34], [-1.17, -6.35, 42.38], [-7.48, -7.15, 40.21], [-4.97, -6.34, 40.21], [-3.7, -7.15, 38.05], [-1.18, -6.34, 38.05], [-7.48, -7.15, 35.89], [-4.97, -6.34, 35.89], [-3.69, -7.17, 33.77], [-1.19, -6.33, 33.76], [-7.54, -7.2, 31.61], [-5.05, -6.31, 31.69], [-3.44, -7.38, 30.06], [-1.13, -6.54, 29.39], [-5.82, -0.58, 46.13], [-3.56, -9.85, 46.88], [-2.45, -0.31, 44.6], [-7.49, -9.75, 44.49], [-3.68, -7.16, 42.34], [-3.69, -9.77, 42.38], [-2.43, -0.32, 40.21], [-7.49, -9.76, 40.21], [-6.22, -0.32, 38.05], [-3.71, -9.76, 38.05], [-2.43, -0.32, 35.89], [-7.49, -9.76, 35.89], [-6.22, -0.32, 33.74], [-3.69, -9.78, 33.7], [-2.48, -0.26, 31.45], [-7.5, -9.8, 31.57], [-5.93, -0.55, 29.75], [-3.64, -9.78, 29.23], [-0.77, -4.0, 46.13], [-6.09, -3.02, 46.88], [-4.97, -3.72, 44.6], [-2.45, -2.92, 44.49], [-6.21, -0.33, 42.34], [-6.21, -2.94, 42.38], [-4.96, -3.74, 40.21], [-2.44, -2.93, 40.21], [-1.17, -3.74, 38.05], [-6.23, -2.93, 38.05], [-4.96, -3.74, 35.89], [-2.44, -2.93, 35.89], [-1.16, -3.71, 33.73], [-6.2, -2.93, 33.7], [-4.94, -3.71, 31.49], [-2.43, -2.9, 31.55], [-0.8, -4.06, 29.9], [-6.1, -3.07, 29.22]], "largest_force_eV_per_A": 0.076}, "run_times": ["structure search with the learned potential PET-MAD and D3 (198 atoms): 390 s on 16 vCPUs (AMD EPYC).", "r²SCAN+rVV10 potentials and edges of a bulk crystal in our DFT code, 2 runs (2 to 6 atoms): 4 to 7 s each on 16 vCPUs (AMD EPYC, Intel Xeon).", "HSE06 band edges of a bulk crystal in our DFT code, 2 runs (2 to 6 atoms): 8 to 26 s each on 16 vCPUs (AMD EPYC, Intel Xeon).", "r²SCAN+rVV10 relaxation of a slab in our DFT code, 3 runs (54 to 198 atoms): 36 to 557 s each on 16 vCPUs (AMD EPYC).", "r²SCAN+rVV10 single point of a slab in our DFT code, 3 runs (54 to 198 atoms): 38 to 368 s each on 16 vCPUs (AMD EPYC, Intel Xeon)."]}